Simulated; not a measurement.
{"material": "Fm-3m Th(110) on Pna2₁ MgSiN₂(010)", "family": "metals on semiconductors and insulators", "design": {"substrate": "MgSiN2", "film": "Th", "fit": 1}, "method": "One abrupt interface between two stoichiometric slabs in vacuum, at 0 K, with the film strained to the substrate. Indices are on the axes of each space group's standard setting. Each crystal was relaxed beforehand in r²SCAN+rVV10 in VASP. The learned potential PET-MAD ranked its faces and endings, and with D3 chose the arrangement, and but for magnetic metals and some other magnets set the film's thinning and inner displacements and each slab's far face, which DFT holds as they are. r²SCAN+rVV10 in our DFT code (PAW, 480 eV, dipole correction) relaxed up to 6 Å on each side of the interface, and the same atoms of each slab alone, for up to three pairs of endings. The values are those of the pair with the highest work of separation less the cost of its two cuts, which is the potential's less what the bare slabs gain in DFT. Band edges are those of the unstrained bulk crystals in HSE06, plus any spin–orbit shift from r²SCAN in VASP, lined up by the atoms' potentials in each slab's middle, and followed to the interface along any field there.", "check_against_measurements": {"summary": "The barriers were compared with published measurements on 249 pairs, whatever face was measured and with a pair's two barriers related by its measured gap, and were 0.45 eV off for electrons and 0.53 for holes (root mean square), with the largest misses on wide gaps. Their differences between two substrates under one metal beat predicting none, though for electrons only narrowly without the gaps of over 5 eV, but those between two metals on one substrate didn't: they were 0.44 eV off against 0.38, though 70% of those measured at 0.2 eV or more had the right sign. The works were compared with those of 62 pairs, mostly from liquid drops on ceramics or glass and then raised by 28% (the median by which the solid metals' calculated surface energies exceed their liquids' measured surface tensions), and were 0.76 J/m² too high on average, most of all on nitrides, SiC and diamond, and their differences were worse than predicting none (1.04 against 0.54 J/m²). The dipole is unchecked. Where two metals' barriers were calculated to differ by 0.65 eV or more, the measured difference was typically a third of that, so a ranking of metals is the calculation's, and may not hold in real contacts. The 25 electron barriers that were calculated at 0.6 eV or less, with 1.5 eV or more for holes, were 0.5 eV too low on average. About a fifth of the library was added after this comparison: most of its magnets, ordered alloys and semimetals, every crystal of over 24 atoms, and those with Pr, Nd or a noble gas. Eleven electron barriers with those metals, seven of them Cr's, were then 0.77 eV off, or 0.43 without Cr on BN, which was 2.2 eV too low. Three more were stopped unfinished.", "properties": {"electron barrier": {"bar": "missed, with an error in a change of substrate of 0.63 eV, against a bar of 0.40 and 1.31 for predicting no change", "least_change_taken_as_resolved": "0.65 eV"}, "hole barrier": {"bar": "missed, with an error in a change of substrate of 0.80 eV, against a bar of 0.40 and 1.71 for predicting no change", "least_change_taken_as_resolved": "0.8 eV"}}, "failed": {"a barrier's change between two metals on one substrate": "an error of 0.44 eV, against a bar of 0.40 and 0.38 for predicting no change", "work of separation": "an error in a change of 1.04 J/m², against a bar of 0.45 and 0.54 for predicting no change"}}, "known_limit": "Against measurements of liquid metals on crystals with a gap, this method's works of separation did worse than predicting no change. They are those of ideal, clean faces, and can be many times the measured ones, above all on diamond, SiC and nitrides.", "warnings": ["Nothing tests how far the two crystals would react in time, or whether this interface could be grown. Other faces, endings or oxygen contents can give very different values."], "caution": "Some of these results are doubtful; see the notes after them.", "substrate": {"formula": "MgSiN2", "space_group": "Pna2_1", "lattice_lengths_A": [5.261, 6.445, 4.974], "face": "(010)", "cells_in_the_ending": 1, "outer_planes_before_relaxing": "MgSiN, N at 0.4 Å, MgSiN at 1.7 Å, N at 2.0 Å", "on_the_relaxed_bare_face": "each element's outermost atom lies at a depth of 0.0 Å for N, 0.2 Å for Mg and 0.5 Å for Si", "hse06_gap_eV": 5.59, "r2scan_rvv10_gap_without_spin_orbit_coupling_eV": 4.77, "spin_orbit_coupling_included": false, "bare_ionisation_energy_eV": 6.5, "bare_electron_affinity_eV": 0.91}, "film": {"formula": "Th", "space_group": "Fm-3m", "lattice_lengths_A": [5.022, 5.022, 5.022], "face": "(110)", "cells_in_the_ending": 1, "outer_planes_before_relaxing": "Th, Th at 1.8 Å", "note": "The lattice lengths are the unstrained crystal's, and the bare levels the strained film's.", "bare_work_function_eV": 3.18}, "fit": "3 cells of Th(110) on 2 of MgSiN₂(010), with [001] along [001], in 52.3 Å² and 117 atoms; the film is strained by −1.0% and −1.2% in the plane and +1.2% along its normal", "values": {"electron_barrier_eV": 2.49, "hole_barrier_eV": 3.1, "work_of_separation_J_per_m2": 2.11, "shortest_distance_across_A": 2.19, "interface_dipole_eV": -0.23}, "standard_errors": {}, "definitions": {"electron_barrier_eV": "The substrate's conduction edge less the Fermi level.", "hole_barrier_eV": "The Fermi level less the substrate's valence edge.", "work_of_separation_J_per_m2": "The energy to part the interface into two relaxed slabs, with the film still strained.", "shortest_distance_across_A": "The shortest distance between an atom of the substrate and one of the film.", "interface_dipole_eV": "How far joining raises the film's levels against the substrate's, from where a common vacuum level puts them."}, "search": ["the learned potential PET-MAD, with D3's dispersion, relaxed 32 placings of 2 pairs of endings, and has a work of separation of 2.24 J/m² for this one", "MgSiN₂ ends, before relaxing and in one cell of its face, in MgSiN, N at 0.4 Å, MgSiN at 1.7 Å, N at 2.0 Å"], "other_endings": ["in the same DFT with MgSiN₂ ending in another arrangement of the same planes, which ranks 0.12 J/m² behind: electron barrier 2.92 eV, hole barrier 2.67 eV, dipole −0.68 eV and work of separation 1.81 J/m², with a bare ionisation energy of 6.52 eV for MgSiN₂ and Th–N nearest across (its joined cell's furthest atom, of Th, moved 0.32 Å)"], "bonding": "shortest distance across 2.19 Å (Th–N, the film's atom first); contacts within 1.17 times their covalent radii and 0.7 Å of both atoms' shortest: Th–N 7.6 per nm² at 2.19–2.46 Å, Th–Si 3.8 per nm² at 3.12–3.14 Å", "structure": {"cell_A": [[4.974, 0.0, 0.0], [0.0, 10.522, 0.0], [0.0, 0.0, 44.8]], "symbols": "N Mg Si N N Si Mg N N Mg Si N N Si Mg N N Mg Si N N Si Mg N N Mg Si N N Si Mg N N Mg Si N N Si Mg N N Mg Si N N Si Mg N N Mg Si N N Si Mg N N Mg Si N N Si Mg N N Mg Si N N Si Mg N N Mg Si N N Si Mg N N Mg Si N N Si Mg N N Mg Si N N Si Mg N Th Th Th Th Th Th Th Th Th Th Th Th Th Th Th Th Th Th Th Th Th", "substrate_atoms": 96, "positions_from_the_learned_potential_A": [[0.67, 2.89, 7.17], [4.92, 4.76, 7.32], [2.21, 3.14, 7.65], [2.91, 4.68, 7.59], [2.88, 2.05, 8.77], [2.42, 0.37, 8.96], [4.94, 2.18, 8.94], [0.69, 0.26, 9.14], [3.18, 5.02, 10.39], [2.48, 3.08, 10.59], [4.91, 4.89, 10.57], [0.37, 3.2, 10.77], [0.38, 0.58, 11.99], [4.91, 2.26, 12.18], [2.48, 0.44, 12.2], [3.18, 2.37, 12.38], [0.69, 2.89, 13.61], [4.97, 4.82, 13.78], [2.42, 3.0, 13.8], [2.87, 4.69, 13.99], [2.87, 2.06, 15.21], [2.42, 0.37, 15.41], [4.97, 2.19, 15.42], [0.69, 0.26, 15.6], [3.18, 5.0, 16.83], [2.48, 3.07, 17.01], [4.91, 4.89, 17.02], [0.38, 3.2, 17.22], [0.38, 0.57, 18.44], [4.91, 2.26, 18.63], [2.48, 0.44, 18.65], [3.18, 2.37, 18.82], [0.69, 2.89, 20.05], [4.97, 4.82, 20.22], [2.42, 3.0, 20.24], [2.86, 4.68, 20.44], [2.87, 2.05, 21.64], [2.43, 0.36, 21.82], [4.97, 2.19, 21.85], [0.7, 0.25, 22.03], [3.18, 5.01, 23.26], [2.47, 3.08, 23.39], [4.9, 4.92, 23.47], [0.4, 3.24, 23.66], [0.38, 0.58, 24.86], [4.88, 2.28, 25.04], [2.46, 0.35, 24.98], [3.14, 2.26, 25.11], [0.67, 8.15, 7.17], [4.92, 10.02, 7.32], [2.21, 8.4, 7.65], [2.91, 9.94, 7.59], [2.88, 7.31, 8.77], [2.42, 5.63, 8.96], [4.94, 7.44, 8.94], [0.69, 5.52, 9.14], [3.18, 10.28, 10.39], [2.48, 8.34, 10.59], [4.91, 10.15, 10.57], [0.37, 8.46, 10.77], [0.38, 5.84, 11.99], [4.91, 7.52, 12.18], [2.48, 5.7, 12.2], [3.18, 7.63, 12.38], [0.69, 8.15, 13.61], [4.97, 10.08, 13.78], [2.42, 8.26, 13.8], [2.87, 9.95, 13.99], [2.87, 7.32, 15.21], [2.42, 5.63, 15.41], [4.97, 7.45, 15.42], [0.69, 5.52, 15.6], [3.18, 10.26, 16.83], [2.48, 8.33, 17.01], [4.91, 10.15, 17.02], [0.38, 8.46, 17.22], [0.38, 5.83, 18.44], [4.91, 7.52, 18.63], [2.48, 5.7, 18.65], [3.18, 7.63, 18.82], [0.69, 8.15, 20.05], [4.97, 10.08, 20.21], [2.42, 8.26, 20.24], [2.87, 9.94, 20.42], [2.87, 7.32, 21.66], [2.42, 5.64, 21.83], [4.97, 7.46, 21.87], [0.69, 5.53, 22.05], [3.19, 10.22, 23.23], [2.49, 8.3, 23.46], [4.9, 10.15, 23.44], [0.4, 8.48, 23.7], [0.36, 5.87, 24.89], [4.88, 7.58, 25.12], [2.45, 5.72, 25.01], [3.14, 7.64, 25.31], [0.07, 5.67, 37.63], [2.56, 3.91, 36.01], [0.07, 2.14, 34.27], [2.56, 3.88, 32.59], [0.07, 2.47, 30.29], [2.55, 4.87, 29.47], [2.58, 2.87, 27.14], [0.07, 9.18, 37.63], [2.56, 7.41, 36.01], [0.07, 5.65, 34.27], [2.56, 7.39, 32.59], [0.07, 5.76, 31.11], [2.57, 7.96, 27.52], [0.07, 5.35, 27.34], [0.07, 2.16, 37.63], [2.56, 0.4, 36.01], [0.07, 9.16, 34.27], [2.56, 0.37, 32.59], [0.09, 8.83, 30.31], [2.57, 0.4, 29.42], [0.09, 10.49, 27.24]], "relaxed_positions_A": [[0.67, 2.89, 7.17], [4.92, 4.76, 7.32], [2.21, 3.14, 7.65], [2.91, 4.68, 7.59], [2.88, 2.05, 8.77], [2.42, 0.37, 8.96], [4.94, 2.18, 8.94], [0.69, 0.26, 9.14], [3.18, 5.02, 10.39], [2.48, 3.08, 10.59], [4.91, 4.89, 10.57], [0.37, 3.2, 10.77], [0.38, 0.58, 11.99], [4.91, 2.26, 12.18], [2.48, 0.44, 12.2], [3.18, 2.37, 12.38], [0.69, 2.89, 13.61], [4.97, 4.82, 13.78], [2.42, 3.0, 13.8], [2.87, 4.69, 13.99], [2.87, 2.06, 15.21], [2.42, 0.37, 15.41], [4.97, 2.19, 15.42], [0.69, 0.26, 15.6], [3.18, 5.0, 16.83], [2.48, 3.07, 17.01], [4.91, 4.89, 17.02], [0.38, 3.2, 17.22], [0.38, 0.57, 18.44], [4.91, 2.26, 18.63], [2.48, 0.44, 18.65], [3.18, 2.37, 18.82], [0.69, 2.89, 20.05], [4.97, 4.82, 20.24], [2.42, 2.99, 20.25], [2.86, 4.69, 20.45], [2.87, 2.05, 21.65], [2.43, 0.35, 21.84], [4.97, 2.18, 21.87], [0.7, 0.24, 22.05], [3.19, 5.03, 23.27], [2.47, 3.09, 23.41], [4.91, 4.92, 23.48], [0.4, 3.24, 23.65], [0.39, 0.56, 24.88], [4.9, 2.29, 25.05], [2.49, 0.32, 25.04], [3.15, 2.25, 25.09], [0.67, 8.15, 7.17], [4.92, 10.02, 7.32], [2.21, 8.4, 7.65], [2.91, 9.94, 7.59], [2.88, 7.31, 8.77], [2.42, 5.63, 8.96], [4.94, 7.44, 8.94], [0.69, 5.52, 9.14], [3.18, 10.28, 10.39], [2.48, 8.34, 10.59], [4.91, 10.15, 10.57], [0.37, 8.46, 10.77], [0.38, 5.84, 11.99], [4.91, 7.52, 12.18], [2.48, 5.7, 12.2], [3.18, 7.63, 12.38], [0.69, 8.15, 13.61], [4.97, 10.08, 13.78], [2.42, 8.26, 13.8], [2.87, 9.95, 13.99], [2.87, 7.32, 15.21], [2.42, 5.63, 15.41], [4.97, 7.45, 15.42], [0.69, 5.52, 15.6], [3.18, 10.26, 16.83], [2.48, 8.33, 17.01], [4.91, 10.15, 17.02], [0.38, 8.46, 17.22], [0.38, 5.83, 18.44], [4.91, 7.52, 18.63], [2.48, 5.7, 18.65], [3.18, 7.63, 18.82], [0.69, 8.15, 20.05], [4.97, 10.08, 20.23], [2.42, 8.26, 20.25], [2.87, 9.95, 20.43], [2.87, 7.33, 21.66], [2.42, 5.65, 21.85], [4.97, 7.47, 21.89], [0.7, 5.54, 22.05], [3.2, 10.21, 23.24], [2.49, 8.29, 23.5], [4.92, 10.14, 23.47], [0.4, 8.47, 23.72], [0.36, 5.85, 24.92], [4.9, 7.59, 25.19], [2.5, 5.71, 25.08], [3.16, 7.65, 25.35], [0.15, 6.31, 37.86], [2.63, 4.55, 36.23], [0.14, 2.78, 34.49], [2.63, 4.52, 32.82], [0.15, 2.72, 30.6], [2.62, 4.83, 29.51], [2.66, 2.86, 27.14], [0.15, 9.81, 37.86], [2.63, 8.05, 36.23], [0.14, 6.29, 34.49], [2.63, 8.03, 32.82], [0.12, 6.35, 30.99], [2.66, 8.0, 27.54], [0.15, 5.28, 27.3], [0.15, 2.8, 37.86], [2.63, 1.04, 36.23], [0.14, 9.79, 34.49], [2.63, 1.01, 32.82], [0.14, 9.69, 31.07], [2.65, 0.61, 29.45], [0.16, 10.66, 27.3]], "largest_force_eV_per_A": 0.058}, "notes_on_the_results": {"warnings": ["The joined cell has rearranged, moving an atom of Th in Th by 2.5 Å, and another search could end elsewhere.", "In the joined cell, through much of the slab of Th, some distances between neighbours have changed by about 0.4 Å beyond any strain, so it may no longer have the structure that is named."]}, "run_times": ["structure search with the learned potential PET-MAD and D3 (117 atoms): 276 s on 16 vCPUs (Intel Xeon).", "r²SCAN+rVV10 potentials and edges of a bulk crystal in our DFT code (16 atoms): 6 s on 16 vCPUs (AMD EPYC).", "HSE06 band edges of a bulk crystal in our DFT code (16 atoms): 16 s on 16 vCPUs (AMD EPYC).", "r²SCAN+rVV10 relaxation of a slab in our DFT code, 5 runs (21 to 117 atoms): 96 to 1,007 s each on 16 vCPUs (Intel Xeon).", "r²SCAN+rVV10 single point of a slab in our DFT code, 5 runs (21 to 117 atoms): 42 to 507 s each on 16 vCPUs (AMD EPYC, Intel Xeon)."]}